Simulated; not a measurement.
{"material": "I4₁/amd TiO₂(101) on P4₂/mnm ZnF₂(100)", "family": "junctions of semiconductors and insulators", "design": {"substrate": "ZnF2", "film": "TiO2 I4_1/amd", "fit": 1}, "method": "One abrupt interface between two stoichiometric slabs in vacuum, at 0 K, with the film strained to the substrate. Indices are on the axes of each space group's standard setting. Each crystal was relaxed beforehand in r²SCAN+rVV10 in VASP. The learned potential PET-MAD ranked its faces and endings, and with D3 chose the arrangement, and but for magnetic metals and some other magnets set the film's thinning and inner displacements and each slab's far face, which DFT holds as they are. r²SCAN+rVV10 in our DFT code (PAW, 480 eV, dipole correction) relaxed up to 6 Å on each side of the interface, and the same atoms of each slab alone, for up to three pairs of endings. The values are those of the pair with the highest work of separation less the cost of its two cuts, which is the potential's less what the bare slabs gain in DFT. Band edges are those of the unstrained bulk crystals in HSE06, plus any spin–orbit shift from r²SCAN in VASP, lined up by the atoms' potentials in each slab's middle, and followed to the interface along any field there.", "check_against_measurements": {"summary": "The valence offsets were compared with published measurements on 103 pairs, whatever face was measured, and the conduction offsets on 40, many of them derived from measured gaps. They were 0.91 and 0.93 eV off (root mean square). Half of the valence offsets were within 0.38 eV, but 19 missed by over 1 eV, and the worst by 3.9 eV. Sorted afterwards, those with a face that is said to be made neutral by a partly filled plane, or with a warning of a field, did no better than predicting no change, and those with a gap of over 6 eV were about 1.2 eV off. The work and the dipole are unchecked. About a fifth of the library was added after this comparison: most of its magnets, ordered alloys and semimetals, every crystal of over 24 atoms, and those with Pr, Nd or a noble gas.", "properties": {"valence offset": {"bar": "missed, with a mean error in a change of 0.92 eV, against a bar of 0.35 and 1.76 for predicting no change", "least_change_taken_as_resolved": "0.95 eV"}, "conduction offset": {"bar": "missed, with a mean error in a change of 0.70 eV, against a bar of 0.35 and 1.42 for predicting no change", "least_change_taken_as_resolved": "0.95 eV"}}}, "known_limit": "Our DFT code often warns that a k-mesh, which is shifted off Γ, lacks the crystal's symmetry. For 107 bulk crystals with that warning, the HSE06 gaps were within 0.1 eV of VASP's. Its effect on the slabs is untested.", "warnings": ["Nothing tests how far the two crystals would react in time, or whether this interface could be grown. Other faces, endings or oxygen contents can give very different values."], "caution": "Some of these results are doubtful; see the notes after them.", "substrate": {"formula": "ZnF2", "space_group": "P4_2/mnm", "lattice_lengths_A": [4.683, 4.683, 3.132], "face": "(100)", "cells_in_the_ending": 1, "outer_planes_before_relaxing": "F, Zn at 0.9 Å, F at 1.8 Å, F at 2.3 Å", "on_the_relaxed_bare_face": "each element's outermost atom lies at a depth of 0.0 Å for F and 1.0 Å for Zn", "hse06_gap_eV": 6.15, "r2scan_rvv10_gap_without_spin_orbit_coupling_eV": 4.2, "spin_orbit_coupling_included": true, "bare_ionisation_energy_eV": 10.46, "bare_electron_affinity_eV": 4.31}, "film": {"formula": "TiO2", "space_group": "I4_1/amd", "lattice_lengths_A": [3.785, 3.785, 9.516], "face": "(101)", "cells_in_the_ending": 1, "outer_planes_before_relaxing": "O, TiO at 0.8 Å, TiO at 1.5 Å, O at 2.3 Å", "on_the_relaxed_bare_face": "each element's outermost atom lies at a depth of 0.0 Å for O and 0.8 Å for Ti", "note": "The lattice lengths are the unstrained crystal's, and the bare levels the strained film's.", "hse06_gap_eV": 3.59, "r2scan_rvv10_gap_without_spin_orbit_coupling_eV": 2.48, "spin_orbit_coupling_included": false, "bare_ionisation_energy_eV": 8.55, "bare_electron_affinity_eV": 4.95}, "fit": "3 cells of TiO₂(101) on 4 of ZnF₂(100), with [1-1-1] along [01-1], in 58.7 Å² and 204 atoms; the film is strained by +3.4% and −2.5% in the plane and −0.4% along its normal", "values": {"valence_offset_eV": 1.7, "conduction_offset_eV": -0.86, "work_of_separation_J_per_m2": 0.84, "shortest_distance_across_A": 1.87, "interface_dipole_eV": -0.21, "alignment": "straddling (type I), with the lower conduction edge in TiO₂ and the higher valence edge in TiO₂"}, "standard_errors": {}, "definitions": {"valence_offset_eV": "The film's valence edge less the substrate's.", "conduction_offset_eV": "The film's conduction edge less the substrate's.", "work_of_separation_J_per_m2": "The energy to part the interface into two relaxed slabs, with the film still strained.", "shortest_distance_across_A": "The shortest distance between an atom of the substrate and one of the film.", "interface_dipole_eV": "How far joining raises the film's levels against the substrate's, from where a common vacuum level puts them."}, "search": ["the learned potential PET-MAD, with D3's dispersion, relaxed 32 placings, and has a work of separation of 0.88 J/m² for this one", "ZnF₂ ends, before relaxing and in one cell of its face, in F, Zn at 0.9 Å, F at 1.8 Å, F at 2.3 Å", "TiO₂ ends, before relaxing and in one cell of its face, in O, TiO at 0.8 Å, TiO at 1.5 Å, O at 2.3 Å"], "other_endings": [], "bonding": "shortest distance across 1.87 Å (O–Zn, the film's atom first); contacts within 1.17 times their covalent radii and 0.7 Å of both atoms' shortest: O–Zn 3.4 per nm² at 1.87–1.99 Å, Ti–F 5.1 per nm² at 1.99–2.16 Å", "structure": {"cell_A": [[3.132, 4.683, 0.0], [-9.396, 4.683, 0.0], [0.0, 0.0, 53.76]], "symbols": "F Zn F F Zn F F Zn F F Zn F F Zn F F Zn F F Zn F F Zn F F Zn F F Zn F F Zn F F Zn F F Zn F F Zn F F Zn F F Zn F F Zn F F Zn F F Zn F F Zn F F Zn F F Zn F F Zn F F Zn F F Zn F F Zn F F Zn F F Zn F F Zn F F Zn F F Zn F F Zn F O Ti O O Ti O O Ti O O Ti O O Ti O O Ti O O Ti O O Ti O O Ti O O Ti O O Ti O O Ti O O Ti O O Ti O O Ti O O Ti O O Ti O O Ti O O Ti O O Ti O O Ti O O Ti O O Ti O O Ti O O Ti O O Ti O O Ti O O Ti O O Ti O O Ti O O Ti O O Ti O O Ti O O Ti O O Ti O O Ti O", "substrate_atoms": 96, "positions_from_the_learned_potential_A": [[-6.27, 6.41, 7.18], [-4.7, 6.99, 8.15], [-6.27, 8.05, 9.02], [-4.7, 5.66, 9.64], [-6.26, 4.69, 10.52], [-4.7, 8.43, 11.43], [-6.26, 6.09, 11.96], [-4.7, 7.02, 12.87], [-6.26, 7.95, 13.79], [-4.7, 5.61, 14.29], [-6.26, 4.68, 15.21], [-4.7, 8.44, 16.13], [-6.26, 6.1, 16.63], [-4.7, 7.02, 17.55], [-6.26, 7.95, 18.47], [-4.7, 5.61, 18.97], [-6.26, 4.68, 19.89], [-4.68, 8.43, 20.83], [-6.28, 6.12, 21.43], [-4.75, 7.11, 22.29], [-6.3, 8.09, 23.3], [-4.76, 5.75, 23.84], [-6.14, 4.52, 24.78], [-4.7, 8.31, 25.6], [-3.14, 6.41, 7.18], [-1.57, 6.99, 8.15], [-6.27, 3.37, 9.02], [-1.56, 5.66, 9.64], [-3.13, 4.69, 10.52], [-4.7, 3.75, 11.43], [-3.13, 6.09, 11.96], [-4.7, 2.34, 12.87], [-6.26, 3.26, 13.79], [-1.57, 5.61, 14.29], [-3.13, 4.68, 15.21], [-4.7, 3.76, 16.13], [-3.13, 6.1, 16.63], [-4.7, 2.34, 17.55], [-6.26, 3.26, 18.47], [-1.57, 5.61, 18.97], [-3.13, 4.68, 19.89], [-4.72, 3.77, 20.79], [-3.21, 6.04, 21.4], [-1.59, 7.03, 22.09], [-6.27, 3.29, 23.16], [-1.53, 5.72, 23.56], [-3.15, 4.75, 24.22], [-4.38, 3.36, 25.03], [-0.0, 1.72, 7.18], [-7.83, 6.99, 8.15], [-0.0, 3.37, 9.02], [-7.83, 5.66, 9.64], [0.0, 0.01, 10.52], [1.57, 3.75, 11.43], [-0.0, 1.41, 11.96], [1.57, 2.34, 12.87], [-0.0, 3.26, 13.79], [-7.83, 5.61, 14.29], [0.0, 0.0, 15.21], [1.57, 3.76, 16.13], [0.0, 1.42, 16.63], [1.57, 2.34, 17.55], [-0.0, 3.26, 18.47], [-7.83, 5.61, 18.97], [0.0, 0.0, 19.89], [1.57, 3.74, 20.86], [0.05, 1.28, 21.41], [1.55, 2.37, 22.36], [-0.03, 3.07, 23.24], [-7.65, 5.62, 23.88], [0.03, 0.16, 24.58], [-0.31, 1.55, 25.83], [-3.14, 1.72, 7.18], [-1.57, 2.31, 8.15], [-3.13, 3.37, 9.02], [-1.56, 0.97, 9.64], [0.0, 4.69, 10.52], [-1.56, 3.75, 11.43], [-0.0, 6.09, 11.96], [-1.57, 2.34, 12.87], [-3.13, 3.26, 13.79], [-1.57, 0.92, 14.29], [0.0, 4.68, 15.21], [-1.57, 3.76, 16.13], [0.0, 6.1, 16.63], [-1.57, 2.34, 17.55], [-3.13, 3.26, 18.47], [-1.57, 0.92, 18.97], [0.0, 4.68, 19.89], [-1.55, 3.75, 20.8], [0.03, 6.11, 21.29], [-1.49, 2.28, 22.2], [-3.06, 3.28, 22.96], [-1.83, 0.98, 23.89], [-0.23, 6.24, 24.98], [-2.01, 4.65, 25.74], [-1.41, 0.86, 46.58], [-0.16, 1.88, 45.73], [-0.76, 3.75, 45.95], [1.47, 3.01, 45.2], [0.76, 4.81, 45.18], [-0.93, 1.32, 44.23], [0.47, 4.59, 43.14], [-1.3, 1.04, 42.33], [-1.99, 2.85, 42.19], [0.27, 2.12, 41.69], [-0.45, 3.91, 41.54], [0.97, 5.11, 40.79], [-0.7, 3.7, 39.63], [0.71, 4.89, 38.88], [-3.13, 2.0, 38.73], [-0.87, 1.27, 38.19], [-1.59, 3.06, 38.03], [-0.18, 4.25, 37.29], [-1.84, 2.84, 36.13], [-0.43, 4.04, 35.38], [0.95, 2.71, 35.22], [1.12, 5.1, 34.69], [-2.73, 2.21, 34.53], [-1.32, 3.4, 33.79], [-2.98, 1.99, 32.62], [-1.57, 3.18, 31.88], [-0.19, 1.86, 31.75], [-0.03, 4.25, 31.19], [1.36, 2.91, 31.06], [-2.49, 2.56, 30.31], [1.12, 2.69, 29.2], [-2.66, 2.33, 28.38], [-1.34, 1.02, 28.37], [-1.14, 3.41, 27.79], [0.31, 2.18, 27.58], [1.57, 3.29, 26.86], [-3.5, 3.98, 46.58], [-2.25, 5.0, 45.73], [-2.85, 6.87, 45.95], [-0.62, 6.13, 45.2], [-4.46, 3.25, 45.18], [-3.02, 4.44, 44.23], [-4.75, 3.03, 43.14], [-3.39, 4.16, 42.33], [-4.08, 5.97, 42.19], [-1.82, 5.25, 41.69], [-2.54, 7.04, 41.54], [-4.25, 3.55, 40.79], [-2.78, 6.82, 39.63], [-4.51, 3.33, 38.88], [-5.22, 5.12, 38.73], [-2.96, 4.39, 38.19], [-3.68, 6.18, 38.03], [-5.4, 2.69, 37.29], [-3.92, 5.97, 36.13], [-2.52, 7.16, 35.38], [-1.14, 5.83, 35.22], [-4.1, 3.54, 34.69], [-4.82, 5.33, 34.53], [-3.4, 6.52, 33.79], [-5.07, 5.11, 32.62], [-3.66, 6.31, 31.88], [-2.28, 4.98, 31.75], [-5.24, 2.69, 31.23], [-0.75, 6.04, 31.07], [-4.55, 5.65, 30.27], [-1.08, 5.89, 29.17], [-4.84, 5.45, 28.24], [-3.43, 4.15, 28.2], [-3.29, 6.51, 27.43], [-1.86, 5.23, 27.64], [-0.39, 6.24, 26.86], [-5.59, 7.1, 46.58], [-4.34, 8.12, 45.73], [-8.07, 5.31, 45.95], [-5.84, 4.57, 45.2], [-6.54, 6.37, 45.18], [-5.11, 7.57, 44.23], [-6.84, 6.15, 43.14], [-5.48, 7.28, 42.33], [-6.17, 9.09, 42.19], [-7.04, 3.68, 41.69], [-7.76, 5.47, 41.54], [-6.34, 6.67, 40.79], [-8.0, 5.26, 39.63], [-6.59, 6.45, 38.88], [2.09, 3.56, 38.73], [-5.05, 7.51, 38.19], [-8.9, 4.62, 38.03], [-7.48, 5.82, 37.29], [-6.01, 9.09, 36.13], [-7.74, 5.6, 35.38], [-6.36, 4.27, 35.22], [-6.19, 6.66, 34.69], [2.49, 3.77, 34.53], [-8.62, 4.96, 33.79], [2.24, 3.55, 32.62], [-8.88, 4.75, 31.88], [-4.37, 8.1, 31.73], [-7.32, 5.8, 31.2], [-5.93, 4.49, 31.03], [-6.63, 8.78, 30.33], [-6.19, 4.2, 29.1], [2.49, 3.94, 28.37], [-5.49, 7.25, 28.25], [-8.47, 5.0, 27.77], [-7.13, 3.68, 27.59], [-5.83, 4.85, 26.74]], "relaxed_positions_A": [[-6.27, 6.41, 7.18], [-4.7, 6.99, 8.15], [-6.27, 8.05, 9.02], [-4.7, 5.66, 9.64], [-6.26, 4.69, 10.52], [-4.7, 8.43, 11.43], [-6.26, 6.09, 11.96], [-4.7, 7.02, 12.87], [-6.26, 7.95, 13.79], [-4.7, 5.61, 14.29], [-6.26, 4.68, 15.21], [-4.7, 8.44, 16.13], [-6.26, 6.1, 16.63], [-4.7, 7.02, 17.55], [-6.26, 7.95, 18.47], [-4.7, 5.61, 18.97], [-6.26, 4.68, 19.89], [-4.68, 8.43, 20.8], [-6.27, 6.12, 21.4], [-4.75, 7.11, 22.29], [-6.31, 8.1, 23.25], [-4.75, 5.75, 23.82], [-6.13, 4.52, 24.78], [-4.7, 8.3, 25.55], [-3.14, 6.41, 7.18], [-1.57, 6.99, 8.15], [-6.27, 3.37, 9.02], [-1.56, 5.66, 9.64], [-3.13, 4.69, 10.52], [-4.7, 3.75, 11.43], [-3.13, 6.09, 11.96], [-4.7, 2.34, 12.87], [-6.26, 3.26, 13.79], [-1.57, 5.61, 14.29], [-3.13, 4.68, 15.21], [-4.7, 3.76, 16.13], [-3.13, 6.1, 16.63], [-4.7, 2.34, 17.55], [-6.26, 3.26, 18.47], [-1.57, 5.61, 18.97], [-3.13, 4.68, 19.89], [-4.72, 3.76, 20.75], [-3.21, 6.05, 21.37], [-1.59, 7.04, 22.09], [-6.28, 3.32, 23.12], [-1.54, 5.71, 23.52], [-3.15, 4.74, 24.21], [-4.38, 3.34, 24.97], [-0.0, 1.72, 7.18], [-7.83, 6.99, 8.15], [-0.0, 3.37, 9.02], [-7.83, 5.66, 9.64], [0.0, 0.01, 10.52], [1.57, 3.75, 11.43], [-0.0, 1.41, 11.96], [1.57, 2.34, 12.87], [0.0, 3.26, 13.79], [-7.83, 5.61, 14.29], [0.0, 0.0, 15.21], [1.57, 3.76, 16.13], [0.0, 1.42, 16.63], [1.57, 2.34, 17.55], [0.0, 3.26, 18.47], [-7.83, 5.61, 18.97], [0.0, 0.0, 19.89], [1.57, 3.73, 20.83], [0.05, 1.29, 21.39], [1.55, 2.36, 22.35], [-0.04, 3.1, 23.19], [-7.65, 5.62, 23.86], [0.06, 0.12, 24.62], [-0.32, 1.55, 25.79], [-3.14, 1.72, 7.18], [-1.57, 2.31, 8.15], [-3.13, 3.37, 9.02], [-1.56, 0.97, 9.64], [0.0, 4.69, 10.52], [-1.56, 3.75, 11.43], [-0.0, 6.09, 11.96], [-1.57, 2.34, 12.87], [-3.13, 3.26, 13.79], [-1.57, 0.92, 14.29], [0.0, 4.68, 15.21], [-1.57, 3.76, 16.13], [0.0, 6.1, 16.63], [-1.57, 2.34, 17.55], [-3.13, 3.26, 18.47], [-1.57, 0.92, 18.97], [0.0, 4.68, 19.89], [-1.55, 3.73, 20.75], [0.02, 6.11, 21.26], [-1.5, 2.26, 22.2], [-3.06, 3.33, 22.87], [-1.85, 0.99, 23.86], [-0.24, 6.19, 24.98], [-2.0, 4.66, 25.71], [-1.41, 0.86, 46.58], [-0.16, 1.88, 45.72], [-0.76, 3.74, 45.95], [1.47, 3.01, 45.19], [0.77, 4.81, 45.17], [-0.93, 1.32, 44.22], [0.47, 4.59, 43.13], [-1.3, 1.04, 42.32], [-1.99, 2.85, 42.18], [0.27, 2.12, 41.69], [-0.44, 3.91, 41.53], [0.97, 5.11, 40.79], [-0.69, 3.7, 39.62], [0.72, 4.89, 38.88], [-3.13, 2.0, 38.72], [-0.87, 1.27, 38.18], [-1.59, 3.06, 38.02], [-0.17, 4.25, 37.28], [-1.83, 2.84, 36.12], [-0.42, 4.04, 35.37], [0.95, 2.71, 35.22], [1.12, 5.1, 34.68], [-2.73, 2.21, 34.52], [-1.31, 3.4, 33.78], [-2.97, 1.99, 32.61], [-1.56, 3.18, 31.87], [-0.19, 1.86, 31.72], [-0.03, 4.25, 31.17], [1.37, 2.91, 31.05], [-2.49, 2.56, 30.3], [1.12, 2.68, 29.16], [-2.64, 2.33, 28.37], [-1.33, 1.01, 28.34], [-1.13, 3.4, 27.76], [0.33, 2.18, 27.56], [1.59, 3.29, 26.82], [-3.5, 3.98, 46.58], [-2.25, 5.0, 45.72], [-2.85, 6.87, 45.95], [-0.62, 6.13, 45.19], [-4.45, 3.25, 45.17], [-3.01, 4.44, 44.22], [-4.75, 3.03, 43.13], [-3.39, 4.16, 42.32], [-4.08, 5.97, 42.18], [-1.82, 5.25, 41.69], [-2.53, 7.04, 41.53], [-4.25, 3.55, 40.79], [-2.78, 6.82, 39.62], [-4.5, 3.33, 38.88], [-5.22, 5.12, 38.72], [-2.96, 4.39, 38.18], [-3.67, 6.18, 38.02], [-5.39, 2.69, 37.28], [-3.92, 5.97, 36.12], [-2.51, 7.16, 35.37], [-1.14, 5.83, 35.22], [-4.1, 3.54, 34.68], [-4.81, 5.33, 34.52], [-3.4, 6.52, 33.78], [-5.06, 5.11, 32.61], [-3.65, 6.31, 31.87], [-2.28, 4.98, 31.73], [-5.24, 2.69, 31.22], [-0.74, 6.04, 31.07], [-4.55, 5.64, 30.25], [-1.08, 5.89, 29.16], [-4.82, 5.45, 28.24], [-3.42, 4.15, 28.17], [-3.29, 6.51, 27.41], [-1.84, 5.23, 27.63], [-0.38, 6.24, 26.84], [-5.58, 7.1, 46.58], [-4.33, 8.12, 45.72], [-8.07, 5.31, 45.95], [-5.84, 4.57, 45.19], [-6.54, 6.37, 45.17], [-5.1, 7.56, 44.22], [-6.83, 6.15, 43.13], [-5.48, 7.28, 42.32], [-6.17, 9.09, 42.18], [-7.04, 3.68, 41.69], [-7.75, 5.47, 41.53], [-6.34, 6.67, 40.79], [-8.0, 5.26, 39.62], [-6.59, 6.45, 38.88], [2.09, 3.56, 38.72], [-5.04, 7.51, 38.18], [-8.89, 4.62, 38.02], [-7.48, 5.82, 37.28], [-6.01, 9.09, 36.12], [-7.73, 5.6, 35.37], [-6.36, 4.27, 35.22], [-6.19, 6.66, 34.68], [2.49, 3.77, 34.52], [-8.62, 4.96, 33.78], [2.25, 3.55, 32.61], [-8.87, 4.74, 31.87], [-4.37, 8.09, 31.71], [-7.32, 5.8, 31.19], [-5.92, 4.49, 31.03], [-6.63, 8.77, 30.31], [-6.19, 4.2, 29.09], [2.5, 3.94, 28.35], [-5.49, 7.25, 28.22], [-8.47, 4.99, 27.72], [-7.1, 3.67, 27.59], [-5.82, 4.83, 26.72]], "largest_force_eV_per_A": 0.069}, "notes_on_the_results": {"warnings": ["The slab of TiO₂ carries a field, by which its levels are put 0.16 eV lower at the interface than in its middle. The values are less sure for that.", "The joined cell has rearranged, moving an atom of F in ZnF₂ by 2.8 Å, and another search could end elsewhere.", "The crystals have begun to react or mix, and the values include that. These atoms have lost at least half of their shortest bonds to their own crystal, and are bonded to the other: 1 F of ZnF₂ (from Zn to Ti)."]}, "run_times": ["structure search with the learned potential PET-MAD and D3 (204 atoms): 428 s on 16 vCPUs (Intel Xeon).", "r²SCAN+rVV10 potentials and edges of a bulk crystal in our DFT code, 2 runs (6 atoms): 5 to 7 s each on 16 vCPUs (AMD EPYC, Intel Xeon).", "HSE06 band edges of a bulk crystal in our DFT code, 2 runs (6 atoms): 7 to 8 s each on 16 vCPUs (AMD EPYC).", "r²SCAN+rVV10 relaxation of a slab in our DFT code, 3 runs (96 to 204 atoms): 61 to 517 s each on 16 vCPUs (AMD EPYC, Intel Xeon).", "r²SCAN+rVV10 single point of a slab in our DFT code, 3 runs (96 to 204 atoms): 37 to 141 s each on 16 vCPUs (AMD EPYC)."]}